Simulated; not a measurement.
{"formula": "Sc6InS4", "space_group": "Cmcm", "property": "plasma frequency and Fermi velocity", "method": {"name": "r²SCAN", "program": "The DFT code and BoltzTraP2 26.3.1", "known_error": "In our tests on 28 metals, its plasma frequencies missed the measured ones by 13% in the median and were mostly too high, most of all in the magnets Fe and FeSn, at 1.7 and 2.6 times the measured."}, "notes": ["BoltzTraP2 interpolated the bands from 1608 irreducible k-points. The sums over the Fermi surface are at 300 K, without spin–orbit coupling. The plasma frequency is Drude's, unscreened. All electrons are taken to have one mean free path λ, which isn't calculated. Correlations that make electrons heavier are left out."], "structure": {"cell": {"a": 3.685, "b": 12.318, "c": 18.866}, "sites": [["Sc", "4a", 0, 0, 0], ["Sc", "4c", 0, 0.1438, 0.25], ["Sc", "8f", 0, 0.2731, 0.5849], ["Sc", "8f", 0, 0.4599, 0.1586], ["In", "4c", 0, 0.8305, 0.25], ["S", "8f", 0, 0.0915, 0.1214], ["S", "8f", 0, 0.3617, 0.0403]], "relaxed_in": "r²SCAN", "starting_structure": "a guess, made by putting other elements into another crystal's structure, and relaxing or resizing it with learned potentials"}, "values": {"plasma_frequency_eV": 2.2, "rms_fermi_velocity_1e5_m_per_s": 2.61, "resistivity_times_mean_free_path_1e-16_ohm_m2": 29.9, "lowest_plasma_frequency_eV": 1.64, "highest_plasma_frequency_eV": 2.58, "resistivity_times_mean_free_path_along_best_axis_1e-16_ohm_m2": 22.3, "resistivity_times_mean_free_path_along_worst_axis_1e-16_ohm_m2": 52.6}, "ground_state": {"method": "r²SCAN", "program": "dft", "energy_above_hull_meV_per_atom": 0, "magnetic_order": "none"}, "notes_on_the_results": {"notes": ["The plasma frequency is 2.58 eV along a, 2.27 along b and 1.64 along c, with a root mean square of 2.20. On their own k-mesh, these sums have 0.53 states per eV and atom at the Fermi level.", "The resistivity times λ is 22.3 × 10⁻¹⁶ Ω m² along a, 27.5 along b and 52.6 along c, with a harmonic mean of 29.9."]}, "run_times": {"this_property": ["r²SCAN single point with band energies, 10 runs (22 atoms, 216 k-points): from 22 s (bands at 54 k-points) to 2.3 min (bands at 804 k-points) on 16 vCPUs, summing to 11 min.", "BoltzTraP2, band interpolation and Boltzmann transport, 5 runs (22 atoms, 11 bands): from 2 s (54 irreducible k-points) to 14 s (1,608 irreducible k-points) on 4 vCPUs (AMD EPYC), summing to 24 s.", "Together these used 3.0 vCPU-hours."]}}